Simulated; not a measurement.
{"property": "nucleation of a metal on a surface: a small cluster, flat against heaped", "metal": "Re", "atoms": 3, "substrate": "monolayer WS₂", "series": ["Re clusters on monolayer WS₂, by the number of atoms", "Clusters of 3 atoms on monolayer WS₂, by the metal", "Clusters of 3 Re atoms, by the substrate"], "slab": "It's one free-standing layer. Its cell has 48 atoms.", "method": "Plane-wave PAW DFT, with a dipole correction, a 2×2 k-mesh and 0.03 eV of Gaussian smearing, from which the energies are extrapolated to none. r²SCAN+rVV10 (cutoff 450 eV) chose the structures. PBEsol (420 eV) and rev-vdW-DF2 (420 eV) relaxed those again wherever they give a value, with no wider search. Each of these has its own lattice constant. In the DFT code each final energy had a search for lower electronic states with collinear spins, which doesn't try every magnetic order. There is no spin–orbit, zero-point or thermal term, and no vibrations were calculated. The free atom is in each method's lowest state, which needn't be the real atom's.", "search": "The learned potentials PET-MAD-S v1.6.0 and PET-OMat-S v1.0.0 (with D3) and a third one relaxed 370 random, grown and altered starts, and any that split or came within 4.3 Å of its periodic image was dropped. r²SCAN+rVV10 at 450 eV on a 1×1 k-mesh shifted off Γ began to relax 18 of their low structures, and went on with 7, of which 4 had the full settings. A potential also chose some of the relaxations' steps, but every structure here ends on DFT's own forces (at most 0.06 eV/Å, or 0.08 in the other relaxed methods).", "definitions": "A cluster is heaped if an atom sits on top of others, or stands over 1.2 Å above one and clearly further from the slab, so an upright one counts. Any other is called flat, and can be tilted, puckered or even three-dimensional. Either may be a saddle. One under which a bond of the slab has parted counts apart, as reacted. Reactions, alloying and defects weren't searched for. But for their difference, the energies are of the lower of flat and heaped, and a positive binding is a gain.", "known_errors": "This method missed our own marks against measurements. In r²SCAN+rVV10, dimers' binding on metals had a median error of 47% (0.09 eV; always guessing the measured median gives 34%), too strong in 6 of 14, with the right sign in 10 of 11 changes over 0.1 eV. Lone atoms' binding, nearly all on metals, had a median error of 26% (0.53 eV; always guessing the measured median gives 15%), too strong in 21 of 26, with the right sign in 48 of 62 changes over 0.1 eV. Whether the flat cluster of six is the lower gave the observed wetting in 50 of 59 pairs, and wrongly said 'wets' in 9 and 'does not wet' in 0, while guessing that metals alone are wetted gets 50. No nitride, silica or passivated face was among these. A search of twice the effort from another seed, on 25 random pairs of this sort, ended over 0.1 eV lower for 8 of 129 structures and as much higher for 1 (by at most 1.2 eV, or 11% of that one's binding against free atoms). It found 6 forms that the first hadn't, and missed 3. With a denser mesh (and a metal one layer thicker) or a wider sheet, the binding per atom of 12 clusters of four against free atoms moved by at most 0.09 eV (2%). Heaped less flat moved by at most 0.11 eV (10% of its mean size), but for one case whose new search missed the lowest heap, by 2.0 eV.", "doubts": ["Some of these results are doubtful; see the notes after them."], "energies_eV": {"heaped less flat, for the whole cluster (positive if flat is lower)": {"r²SCAN+rVV10": -1.1, "PBEsol": -1.66, "rev-vdW-DF2": -1.27}, "binding per atom, against lone adatoms": {"r²SCAN+rVV10": 2.43, "PBEsol": 2.51, "rev-vdW-DF2": 2.56}, "binding of the last atom, against a lone adatom": {"r²SCAN+rVV10": 3.95, "PBEsol": 4.33, "rev-vdW-DF2": 4.1}, "energy per atom over the bulk metal": {"r²SCAN+rVV10": 4.38, "PBEsol": 4.26, "rev-vdW-DF2": 4.16}, "binding per atom, against free atoms": {"r²SCAN+rVV10": 3.58, "PBEsol": 4.53, "rev-vdW-DF2": 3.93}}, "agreement_on_the_sign": {"heaped less flat, for the whole cluster (positive if flat is lower)": "all 3 methods agree", "binding per atom, against lone adatoms": "all 3 methods agree"}, "reacted_over_the_lowest_intact_in_r²SCAN+rVV10_eV": -0.54, "structures_in_r²SCAN+rVV10": {"surface_cell_ang": [[12.68, 0.0], [6.34, 10.98]], "flat": {"shape": "planar", "raised_atoms": 0, "distances_between_neighbours_ang": [2.29, 2.3, 2.32], "each_atom's_nearest_in_the_slab_ang": ["S 2.37", "S 2.27", "S 2.27"], "heights_over_the_clean_slab's_highest_atom_but_H_ang": [2.31, 2.25, 2.25], "largest_move_of_a_slab_atom_but_H_ang": 0.06, "bader_charge_e": 0.77, "atoms'_Hirshfeld_moments_muB": [1.5, 0.8, 0.8], "moment_of_the_cell_muB": 3.0, "highest_filled_and_lowest_empty_level_on_the_mesh_from_the_vacuum_eV": [-4.42, -4.08], "binding_within_the_cluster_lifted_off_and_frozen_eV": 6.57, "binding_of_that_frozen_cluster_to_the_slab_eV": 3.06, "distance_to_its_periodic_image_ang": 10.4, "atoms_from_its_middle_ang": ["Re 1.14 0.66 0.04", "Re -1.15 0.67 -0.02", "Re 0.01 -1.33 -0.02"], "nearest_slab_atoms_ang": ["S -0.01 -1.89 -2.23", "S -1.64 0.94 -2.23", "S 1.58 0.91 -2.27"]}, "heaped": {"shape": "planar", "raised_atoms": 1, "distances_between_neighbours_ang": [2.3, 2.3, 2.72], "each_atom's_nearest_in_the_slab_ang": ["S 2.20, S 2.34, S 2.38", "S 3.28", "S 2.20, S 2.34, S 2.38"], "heights_over_the_clean_slab's_highest_atom_but_H_ang": [1.37, 3.18, 1.37], "largest_move_of_a_slab_atom_but_H_ang": 0.14, "bader_charge_e": 1.0, "atoms'_Hirshfeld_moments_muB": [0.0, 1.0, 0.0], "moment_of_the_cell_muB": 1.0, "highest_filled_and_lowest_empty_level_on_the_mesh_from_the_vacuum_eV": [-4.3, -3.82], "binding_within_the_cluster_lifted_off_and_frozen_eV": 6.3, "binding_of_that_frozen_cluster_to_the_slab_eV": 4.43, "distance_to_its_periodic_image_ang": 10.0, "atoms_from_its_middle_ang": ["Re -0.56 1.25 -0.60", "Re -0.23 -0.14 1.21", "Re 0.80 -1.11 -0.60"], "nearest_slab_atoms_ang": ["S -0.74 -0.43 -2.02", "S 0.97 2.42 -1.93", "S 2.58 -0.37 -1.93", "S 0.95 -3.11 -1.89", "S -2.22 2.37 -1.89", "W 0.98 -1.30 -3.57", "W -0.63 1.50 -3.57"]}, "reacted": {"shape": "planar", "distances_between_neighbours_ang": [2.43, 2.65], "each_atom's_nearest_in_the_slab_ang": ["S 2.42, W 2.64, W 2.67", "S 2.23, S 2.23, S 2.33", "S 2.16, S 2.26, S 2.46"], "heights_over_the_clean_slab's_highest_atom_but_H_ang": [0.35, 1.28, 1.25], "slab_bonds_parted": {"S–W": 3}, "largest_move_of_a_slab_atom_but_H_ang": 2.72, "bader_charge_e": 1.44, "atoms'_Hirshfeld_moments_muB": [1.2, 0.0, 1.4], "moment_of_the_cell_muB": 3.0, "highest_filled_and_lowest_empty_level_on_the_mesh_from_the_vacuum_eV": [-5.08, -4.71], "distance_to_its_periodic_image_ang": 8.1, "atoms_from_its_middle_ang": ["Re 2.23 0.68 -0.61", "Re 0.21 -0.29 0.32", "Re -2.44 -0.39 0.29"], "nearest_slab_atoms_ang": ["S -1.20 0.77 -1.05", "S 1.74 0.48 1.75", "S -2.82 -2.28 -0.89", "S 0.35 -2.22 -0.97", "S -4.36 0.56 -0.92", "W 3.54 -0.35 -2.65", "W 1.97 2.39 -2.65", "S 5.02 0.58 -1.00", "W 0.44 -0.34 -2.54", "W -2.77 -0.38 -2.58", "S 3.50 3.26 -1.03", "S 3.52 -2.14 -1.04", "S 0.40 3.32 -1.07"]}}, "lone_adatom": {"binding_against_the_free_atom_eV": {"r²SCAN+rVV10": 1.14, "PBEsol": 2.02, "rev-vdW-DF2": 1.36}, "in_r²SCAN+rVV10": {"each_atom's_nearest_in_the_slab_ang": ["S 2.23, S 2.23, S 2.23"], "heights_over_the_clean_slab's_highest_atom_but_H_ang": [1.25], "largest_move_of_a_slab_atom_but_H_ang": 0.06, "bader_charge_e": 0.58, "atoms'_Hirshfeld_moments_muB": [1.8], "moment_of_the_cell_muB": 3.0, "highest_filled_and_lowest_empty_level_on_the_mesh_from_the_vacuum_eV": [-4.87, -4.18]}}, "free_atom's_unpaired_electrons": {"r²SCAN+rVV10": 5.0, "PBEsol": 5.0, "rev-vdW-DF2": 5.0, "HSE06+D3(BJ)": 5.0}, "bulk_metal_cohesive_energy_eV": {"r²SCAN+rVV10": 7.96, "PBEsol": 8.79, "rev-vdW-DF2": 8.08}, "clean_slab_in_r²SCAN+rVV10": {"band_edges_from_the_vacuum_on_a_3x3_mesh_through_Gamma_eV": [-5.95, -3.98]}, "other_runs": "Those of the lone adatom, the clean slab and the other references are in this pair's record of two atoms, and each smaller cluster's in its own.", "notes_on_the_results": {"doubts": ["The lone adatom is only metastable. A separate search found one that stretches or opens a bond of the surface, and is more strongly bound by 1.65 eV in PBEsol (45% of its binding), 1.93 eV in rev-vdW-DF2 (59% of its binding) and 1.87 eV in r²SCAN+rVV10 (62% of its binding).", "With 2 and 3 Re a reacted structure lies lower in r²SCAN+rVV10, so the intact ones that the energies use are only metastable.", "The program questioned the state or energy of the flat cluster in r²SCAN+rVV10 (unconfirmed_state)."]}, "run_times": ["relaxations with a learned potential, and not DFT, 4 runs (51 atoms): 1 to 12 s each on one shared H100.", "search for a cluster's structures on the learned potential PET-MAD-S v1.6.0 (51 atoms): 203 s on 8 vCPUs (Intel Xeon).", "search for a cluster's structures on the learned potential PET-OMat-S v1.0.0 (51 atoms): 316 s on 8 vCPUs (AMD EPYC).", "r²SCAN+rVV10 points of a first look at a cluster, in the DFT code, 10 runs (51 atoms): 175 to 911 s each on 8 vCPUs (AMD EPYC, AMD EPYC 9755, Intel Xeon).", "r²SCAN+rVV10 points of a first look at a cluster (first steps chosen on PET-MAD-S v1.6.0, corrected to them), in the DFT code, 2 runs (51 atoms): 291 to 325 s each on 8 vCPUs (AMD EPYC 9755).", "r²SCAN+rVV10 points of a first look at a cluster (first steps chosen on PET-OMat-S v1.0.0, corrected to them), in the DFT code, 6 runs (51 atoms): 232 to 692 s each on 8 vCPUs (AMD EPYC 9755, Intel Xeon).", "r²SCAN+rVV10 points that relax a cluster (first steps chosen on PET-OMat-S v1.0.0, corrected to them), in the DFT code, 2 runs (51 atoms): 380 to 2,217 s each on 8 vCPUs (AMD EPYC, Intel Xeon).", "r²SCAN+rVV10 points that relax a cluster, in the DFT code, 3 runs (51 atoms): 66 to 1,226 s each on 8 vCPUs (AMD EPYC).", "r²SCAN+rVV10 points that relax a cluster (first steps chosen on PET-MAD-S v1.6.0, corrected to them), in the DFT code, 2 runs (51 atoms): 335 to 414 s each on 8 vCPUs (AMD EPYC, Intel Xeon).", "r²SCAN+rVV10 points that relax a cluster, with the search for lower states (first steps chosen on PET-MAD-S v1.6.0, corrected to them), in the DFT code (51 atoms): 864 s on 16 vCPUs (AMD EPYC).", "r²SCAN+rVV10 points that relax a cluster, with the search for lower states, in the DFT code, 2 runs (51 atoms): 404 to 1,107 s each on 16 vCPUs (AMD EPYC, Intel Xeon).", "r²SCAN+rVV10 points that relax a cluster, with the search for lower states (first steps chosen on PET-OMat-S v1.0.0, corrected to them), in the DFT code (51 atoms): 323 s on 16 vCPUs (AMD EPYC).", "PBEsol points that relax a cluster, with the search for lower states (first steps chosen on PET-MAD-S v1.6.0, corrected to them), in the DFT code (51 atoms): 116 s on 16 vCPUs (AMD EPYC).", "rev-vdW-DF2 points that relax a cluster, with the search for lower states (first steps chosen on PET-MAD-S v1.6.0, corrected to them), in the DFT code (51 atoms): 178 s on 16 vCPUs (AMD EPYC).", "r²SCAN+rVV10 single points of a cluster lifted off its slab, with the search for lower states, in the DFT code, 2 runs (3 atoms): 220 to 256 s each on 8 vCPUs (AMD EPYC, AMD EPYC 9755).", "PBEsol points that relax a cluster, with the search for lower states (first steps chosen on PET-OMat-S v1.0.0, corrected to them), in the DFT code (51 atoms): 248 s on 16 vCPUs (Intel Xeon).", "rev-vdW-DF2 points that relax a cluster, with the search for lower states (first steps chosen on PET-OMat-S v1.0.0, corrected to them), in the DFT code (51 atoms): 741 s on 16 vCPUs (Intel Xeon)."]}